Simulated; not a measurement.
{"reaction": "Ti(CH3)Cl3 + SiF2 → Ti(SiClF2)(CH3)Cl2", "what": "Insertion in the gas: SiF2 inserts into the Ti–Cl bond.", "about": "One reaction of two uncharged molecules in the gas. The first is a precursor for atomic layer or chemical vapour deposition, a fragment of one or the product of its earlier exchanges, and the other a co-reactant, etchant, by-product or radical that it may meet. Such reactions run where doses overlap, and are only analogues of those on a surface. The reaction was listed by rule, so the same pair may react faster in another way, and its molecules may never have been made. Each is taken as a monomer, though some, such as BH3 and many of Al's, dimerise. Formulas show which atoms are joined, and no multiple bonds.", "method": {"program": "PySCF 2.15.1, in Gaussian basis sets with density fitting. Elements beyond Kr have scalar-relativistic core potentials, and lighter ones no relativity.", "search": "The learned potential OrbMol-v2 searched each molecule's shapes, conformers and spins. It sought the path from random guesses with the bonds half made, and by drawing the free molecules together, and followed each saddle down on both sides. Isomers of one complex are taken to interconvert freely.", "structures": "The lowest few forms of each molecule and the lowest path's saddles were relaxed in ωB97X-D3(BJ), in def2-TZVP with def2-SVP on C and H. So were that path's intermediates, and the reactants' complex and the deepest one where the potential binds them by over 34 kJ/mol, in one whole spin. That functional also gave the harmonic vibrations (by finite differences), the dipoles, the Mayer bond orders and the Hirshfeld charges, whose free atoms are spherical, spin-restricted Hartree–Fock ones.", "energies": "Single points on those structures in def2-TZVPD, with no counterpoise correction. ωB97M-V is the main method, and each molecule has the spin that is lowest in it. Open shells are unrestricted, and so is a singlet saddle, pair's complex or molecule with a partly filled d shell, where ωB97X-D3(BJ) finds that lower. Those states were tested for stability only in that functional, from which the others start. The d⁰ molecules of Cr, Ru and Os were tested too, unless a doubt says otherwise, but are taken as open shells only where all four functionals prefer that by 8 kJ/mol or more, since exact exchange favours it. Other singlet molecules are restricted and untested. r²SCAN has no exact exchange, and usually puts barriers too low. Spin–orbit coupling is left out, but for the levels of free O, OH and halogen atoms, which are from separate first-order PBE0 runs in our DFT code.", "CCSD(T)": "On restricted Hartree–Fock orbitals with a frozen core, in def2-TZVPP, plus MP2's change on going to def2-QZVPP. It isn't extrapolated to a complete basis. Transition metals' outer s and p shells, and the d shells of Ga to Br and In to I, are correlated in these valence bases with no counterpoise correction, which overbinds their saddles and complexes (by up to 26 kJ/mol, or 39%, in a few tests in MP2).", "thermal_terms": "Ideal gases at 1 bar, of rigid rotors with unscaled harmonic vibrations, each in one conformer. The entropy of modes under about 100 cm⁻¹ is damped by Grimme's formula. All the methods share these terms.", "rates": "Transition-state theory from the free reactants over each saddle, with Eckart's tunnelling. That is in series with their meeting, as hard spheres 5 Å across, and with the products' parting, by detailed balance with such a meeting (or for a single product, with its falling apart at kT/h). They're forward rates, in the limit of high pressure, with any complex in a steady state. An error of 10 kJ/mol changes one eightfold at 300 °C. The shared entropies' error can be tenfold too, and isn't in the spread."}, "known_errors": ["Against measurements on small molecules, ωB97M-V missed three of our five marks. Its reaction enthalpies are off by 7 kJ/mol on average (8%) in 27 cases with no transition metal, which passed, and by 20 (24%) in 14 with one, which missed. Its 16 rates of abstraction are off threefold on average, which passed. Its 12 other rates are off twentyfold, and their changes between like cases by 106%, which missed. The worst are its only two of transition metals: Ti(NMe2)4 with NH3 is ten million times too slow, for no known reason, and Fe(CO)4 with H2, which changes spin, 20,000 times too fast. Its 20 activation energies are off by 7 kJ/mol (42%), which missed. In that order CCSD(T), which lacks that Ti case, is off by 6%, 16%, elevenfold, eightfold and 21%. Four more cases have no calculated rate. Nearly all the rates are of silanes and germanes, and none is of Mo, W, Ru, Rh or Ir, nor of an exchange between centres, a silylation, an addition to an oxo or a transfer of O.", "In 47 random cases with a rate, most of them small, a separate search from other random starts gave one over ten times higher in 1 (2%), by 300,000 times, and over ten times lower in 2.", "DFT refines only the potential's lowest saddle for a stage, unless that fails. "], "molecules": {"Ti(CH3)Cl3": {"spin": "singlet", "reacting_bonds": ["Ti–Cl 2.17 Å, order 1.15"], "dipole_D": 1.74, "symmetry_number": 3}, "SiF2": {"spin": "singlet", "dipole_D": 1.09, "symmetry_number": 2}, "Ti(SiClF2)(CH3)Cl2": {"spin": "singlet", "reacting_bonds": ["Ti–Si 2.48 Å, order 0.91", "Si–Cl 2.04 Å, order 1.19"], "dipole_D": 3.49, "symmetry_number": 1}}, "the_parted_bond_in_the_product": "Ti–Cl 3.74 Å, order 0.06", "reaction_enthalpy_at_298_K_kJ_mol": {"ωB97M-V": -41.2, "PW6B95-D3(BJ)": -43.5, "PBE0-D3(BJ)": -56.0, "r²SCAN-D4": -51.0, "CCSD(T)": -39.5, "range": "16.5 kJ/mol, 36% of their mean size", "signs": "agree"}, "of_which_zero_point_kJ_mol": 5.1, "reaction_entropy_at_298_K_J_mol_K": -160.1, "ωB97M-V_reaction_free_energy_at_1_bar_kJ_mol": {"100 °C": 19.6, "200 °C": 37.1, "300 °C": 54.6, "400 °C": 72.0}, "paths": [{"whole_spin": "singlet", "tries": 240, "path": "The lowest found. A lower one may exist.", "stages": [{"saddle_between": "the reactants' complex and the product, by descents in DFT", "imaginary_mode_cm-1": "105i", "enthalpy_over_the_free_reactants_at_298_K_kJ_mol": {"ωB97M-V": 2.1, "PW6B95-D3(BJ)": -8.2, "PBE0-D3(BJ)": -15.1, "r²SCAN-D4": -15.5, "CCSD(T)": -0.3, "range": "17.6 kJ/mol, 214% of their mean size", "signs": "differ"}, "of_which_zero_point_kJ_mol": 3.7, "entropy_at_298_K_J_mol_K": -165.5, "parting": ["Ti–Cl 2.32 Å, order 0.82"], "forming": ["Ti–Si 2.78 Å, order 0.52", "Si–Cl 2.66 Å, order 0.34"], "charge_on_the_first_reactants_atoms_e": -0.02, "structure_Å": "Ti 0.00 0.00 0.00; C -0.13 1.61 -1.22; H -0.99 2.23 -0.93; H -0.23 1.28 -2.27; H 0.82 2.16 -1.08; Cl 0.22 0.97 1.93; Cl -2.10 -0.65 -0.72; Cl 1.78 -0.96 -0.79; F -1.26 -3.69 0.22; Si -1.07 -2.34 1.05; F -2.30 -2.38 2.07"}]}], "rates": {"°C": [100, 200, 300, 400], "log10_rate_constant_cm3_per_molecule_and_s": {"ωB97M-V": [-15.5, -15.3, -15.2, -15.1], "PW6B95-D3(BJ)": [-14.0, -14.2, -14.2, -14.3], "PBE0-D3(BJ)": [-13.1, -13.4, -13.6, -13.7], "r²SCAN-D4": [-13.0, -13.4, -13.6, -13.7], "CCSD(T)": [-15.1, -15.0, -15.0, -14.9], "range": [2.5, 1.9, 1.6, 1.4]}, "ωB97M-V_log10_chance_per_collision": [-6.0, -5.9, -5.8, -5.7], "ωB97M-V_limited_at_300_°C_by": "a saddle", "ωB97M-V_tunnelling_factor_at_the_highest_saddle": [1.0, 1.0, 1.0, 1.0]}, "doubts": ["A single product has to lose its energy in collisions, so at a reactor's low pressure the rate can be far lower, or the product may fall apart in another way.", "Some of these results are doubtful; see the notes after them."], "notes_on_the_results": {"doubts": ["Its highest saddle lies below the free reactants in electronic energy, where transition-state theory overstates the rate. No barrier was sought on the way into the complex before it."]}, "run_times": ["search over shapes, conformers and spins, with the learned potential OrbMol-v2, 3 runs (3 to 11 atoms): 10 to 29 s each on 4 vCPUs (AMD EPYC, Intel Xeon).", "ωB97X-D3(BJ) relaxations and vibrations, and single points in four functionals, in PySCF, 2 runs (8 to 11 atoms): 237 to 1,207 s each on 8 vCPUs (AMD EPYC).", "ωB97X-D3(BJ) relaxations and vibrations, and single points in four functionals, in PySCF (3 atoms): 40 s on 4 vCPUs (AMD EPYC).", "search for a reaction's path, with the learned potential OrbMol-v2, 2 runs (11 atoms): 193 to 383 s each on 16 vCPUs (AMD EPYC, Intel Xeon).", "ωB97X-D3(BJ) saddle search and vibrations, and single points in four functionals, in PySCF (11 atoms): 2,357 s on 8 vCPUs (AMD EPYC).", "CCSD(T) in a triple-zeta basis, and MP2 in that and a quadruple-zeta one, in PySCF, 2 runs (11 atoms): 3,323 to 4,762 s each on 16 vCPUs (AMD EPYC).", "CCSD(T) in a triple-zeta basis, and MP2 in that and a quadruple-zeta one, in PySCF (8 atoms): 796 s on 8 vCPUs (AMD EPYC).", "CCSD(T) in a triple-zeta basis, and MP2 in that and a quadruple-zeta one, in PySCF (3 atoms): 43 s on 4 vCPUs (AMD EPYC)."]}